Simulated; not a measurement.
{"material": "Cm ScAl₃N₄(010) [wurtzite (11-20)] on P6₃/mmc AgCoO₂(0001)", "family": "junctions of semiconductors and insulators", "design": {"substrate": "AgCoO2", "film": "ScAl3N4", "fit": 1}, "method": "One abrupt interface between two stoichiometric slabs in vacuum, at 0 K, with the film strained to the substrate. Indices are on the axes of each space group's standard setting. Each crystal was relaxed beforehand in r²SCAN+rVV10 in VASP. The learned potential PET-MAD ranked its faces and endings, and with D3 chose the arrangement, and but for magnetic metals and some other magnets set the film's thinning and inner displacements and each slab's far face, which DFT holds as they are. r²SCAN+rVV10 in our DFT code (PAW, 480 eV, dipole correction) relaxed up to 6 Å on each side of the interface, and the same atoms of each slab alone, for up to three pairs of endings. The values are those of the pair with the highest work of separation less the cost of its two cuts, which is the potential's less what the bare slabs gain in DFT. Band edges are those of the unstrained bulk crystals in HSE06, plus any spin–orbit shift from r²SCAN in VASP, lined up by the atoms' potentials in each slab's middle, and followed to the interface along any field there.", "check_against_measurements": {"summary": "The valence offsets were compared with published measurements on 103 pairs, whatever face was measured, and the conduction offsets on 40, many of them derived from measured gaps. They were 0.91 and 0.93 eV off (root mean square). Half of the valence offsets were within 0.38 eV, but 19 missed by over 1 eV, and the worst by 3.9 eV. Sorted afterwards, those with a face that is said to be made neutral by a partly filled plane, or with a warning of a field, did no better than predicting no change, and those with a gap of over 6 eV were about 1.2 eV off. The work and the dipole are unchecked. About a fifth of the library was added after this comparison: most of its magnets, ordered alloys and semimetals, every crystal of over 24 atoms, and those with Pr, Nd or a noble gas.", "properties": {"valence offset": {"bar": "missed, with a mean error in a change of 0.92 eV, against a bar of 0.35 and 1.76 for predicting no change", "least_change_taken_as_resolved": "0.95 eV"}, "conduction offset": {"bar": "missed, with a mean error in a change of 0.70 eV, against a bar of 0.35 and 1.42 for predicting no change", "least_change_taken_as_resolved": "0.95 eV"}}}, "known_limit": "Our DFT code often warns that a k-mesh, which is shifted off Γ, lacks the crystal's symmetry. For 107 bulk crystals with that warning, the HSE06 gaps were within 0.1 eV of VASP's. Its effect on the slabs is untested.", "warnings": ["ScAl₃N₄ is a small ordered cell, which stands for a crystal whose mixed atoms are usually disordered. Its gap and band edges may differ from a random one's by a few tenths of an eV.", "Nothing tests how far the two crystals would react in time, or whether this interface could be grown. Other faces, endings or oxygen contents can give very different values."], "caution": "Some of these results are doubtful; see the notes after them.", "substrate": {"formula": "AgCoO2", "space_group": "P6_3/mmc", "lattice_lengths_A": [2.853, 2.853, 12.242], "face": "(0001)", "cells_in_the_ending": 2, "outer_planes_before_relaxing": "Ag, O₂ at 2.1 Å", "on_the_relaxed_bare_face": "each element's outermost atom lies at a depth of 0.0 Å for Ag, 1.7 Å for O and 2.7 Å for Co", "hse06_gap_eV": 2.8, "r2scan_rvv10_gap_without_spin_orbit_coupling_eV": 1.12, "spin_orbit_coupling_included": true, "bare_ionisation_energy_eV": 5.26, "bare_electron_affinity_eV": 2.47}, "film": {"formula": "ScAl3N4", "space_group": "Cm", "lattice_lengths_A": [11.554, 3.202, 5.592], "face": "(010)", "cells_in_the_ending": 1, "outer_planes_before_relaxing": "ScAl₃N₄, ScAl₃N₄ at 1.6 Å", "on_the_relaxed_bare_face": "each element's outermost atom lies at a depth of 0.0 Å for Sc, 0.1 Å for N and 0.4 Å for Al", "note": "The lattice lengths are the unstrained crystal's, and the bare levels the strained film's.", "hse06_gap_eV": 5.04, "r2scan_rvv10_gap_without_spin_orbit_coupling_eV": 4.23, "spin_orbit_coupling_included": false, "bare_ionisation_energy_eV": 6.06, "bare_electron_affinity_eV": 1.02}, "fit": "1 cell of ScAl₃N₄(010) on 8 of AgCoO₂(0001), with [001] along [1-210], in 56.4 Å² and 224 atoms; the film is strained by +2.0% and −2.3% in the plane and +0.2% along its normal", "values": {"valence_offset_eV": -1.56, "conduction_offset_eV": 0.68, "work_of_separation_J_per_m2": 2.11, "shortest_distance_across_A": 2.06, "interface_dipole_eV": -0.77, "alignment": "straddling (type I), with the lower conduction edge in AgCoO₂ and the higher valence edge in AgCoO₂"}, "standard_errors": {}, "definitions": {"valence_offset_eV": "The film's valence edge less the substrate's.", "conduction_offset_eV": "The film's conduction edge less the substrate's.", "work_of_separation_J_per_m2": "The energy to part the interface into two relaxed slabs, with the film still strained.", "shortest_distance_across_A": "The shortest distance between an atom of the substrate and one of the film.", "interface_dipole_eV": "How far joining raises the film's levels against the substrate's, from where a common vacuum level puts them."}, "search": ["the learned potential PET-MAD, with D3's dispersion, relaxed 32 placings, and has a work of separation of 2.12 J/m² for this one", "AgCoO₂(0001) is made neutral by a partly filled outer plane, and ends, before relaxing and in 2 cells of its face, in Ag, O₂ at 2.1 Å", "ScAl₃N₄ ends, before relaxing and in one cell of its face, in ScAl₃N₄, ScAl₃N₄ at 1.6 Å", "ScAl₃N₄'s indices are on its ordered cell's axes, and its (010) is the (11-20) face of its parent wurtzite"], "other_endings": [], "bonding": "shortest distance across 2.06 Å (N–Ag, the film's atom first); contacts within 1.17 times their covalent radii and 0.7 Å of both atoms' shortest: N–Ag 7.1 per nm² at 2.06–2.18 Å, Al–Ag 3.5 per nm² at 2.66–2.67 Å", "structure": {"cell_A": [[2.853, 4.941, 0.0], [-8.559, 4.941, 0.0], [0.0, 0.0, 57.6]], "symbols": "Ag O O Co Co O O Ag Ag O O Co Co O O Ag Ag O O Co Co O O Ag Ag O O Co Co O O Ag Ag O O Co Co O O Ag Ag O O Co Co O O Ag Ag O O Co Co O O Ag Ag O O Co Co O O Ag Ag O O Co Co O O Ag Ag O O Co Co O O Ag Ag O O Co Co O O Ag Ag O O Co Co O O Ag Ag O O Co Co O O Ag Ag O O Co Co O O Ag Ag O O Co Co O O Ag Ag O O Co Co O O Ag Sc Al Al Al N N N N Sc Al Al Al N N N N Sc Al Al Al N N N N Sc Al Al Al N N N N Sc Al Al Al N N N N Sc Al Al Al N N N N Sc Al Al Al N N N N Sc Al Al Al N N N N Sc Al Al Al N N N N Sc Al Al Al N N N N Sc Al Al Al N N N N Sc Al Al Al N N N N", "substrate_atoms": 128, "positions_from_the_learned_potential_A": [[-7.12, 5.61, 7.25], [-7.13, 4.15, 8.98], [-5.71, 6.56, 8.94], [-5.71, 4.94, 9.93], [-4.28, 7.42, 9.88], [-4.28, 5.78, 10.86], [-5.71, 8.22, 10.84], [-4.28, 5.76, 12.95], [-5.71, 8.24, 12.95], [-4.28, 5.76, 15.05], [-5.71, 8.24, 15.05], [-5.71, 4.94, 16.01], [-4.28, 7.41, 16.01], [-4.28, 9.06, 16.97], [-5.71, 6.59, 16.97], [-4.28, 9.06, 19.07], [-5.71, 6.59, 19.07], [-4.28, 9.06, 21.17], [-5.71, 6.59, 21.17], [-5.71, 4.94, 22.13], [-4.28, 7.41, 22.13], [-4.28, 5.76, 23.09], [-5.71, 8.24, 23.09], [-4.28, 5.76, 25.19], [-5.71, 8.24, 25.19], [-4.28, 5.76, 27.27], [-5.73, 8.25, 27.28], [-5.72, 4.94, 28.22], [-4.28, 7.42, 28.2], [-7.13, 4.13, 29.15], [-5.73, 6.58, 29.17], [-4.67, 6.65, 30.94], [-4.27, 5.61, 7.25], [-4.28, 4.15, 8.98], [-2.85, 6.56, 8.94], [-2.85, 4.94, 9.93], [-4.28, 2.48, 9.88], [-1.43, 5.78, 10.86], [-2.85, 8.22, 10.84], [-1.43, 5.76, 12.95], [-5.71, 3.29, 12.95], [-1.43, 5.76, 15.05], [-5.71, 3.29, 15.05], [-2.85, 4.94, 16.01], [-1.43, 7.41, 16.01], [-4.28, 4.12, 16.97], [-2.85, 6.59, 16.97], [-4.28, 4.12, 19.07], [-2.85, 6.59, 19.07], [-4.28, 4.12, 21.17], [-2.85, 6.59, 21.17], [-2.85, 4.94, 22.13], [-1.43, 7.41, 22.13], [-1.43, 5.76, 23.09], [-5.71, 3.29, 23.09], [-1.43, 5.76, 25.19], [-5.71, 3.29, 25.19], [-1.44, 5.78, 27.29], [-5.71, 3.31, 27.28], [-2.86, 4.97, 28.23], [-1.43, 7.41, 28.23], [-4.28, 4.14, 29.18], [-2.87, 6.6, 29.16], [-3.78, 3.33, 31.02], [1.43, 5.61, 7.25], [1.43, 4.15, 8.98], [-0.0, 1.62, 8.94], [-0.0, 0.0, 9.93], [1.43, 2.48, 9.88], [-7.13, 5.78, 10.86], [-0.0, 3.28, 10.84], [-7.13, 5.76, 12.95], [-0.0, 3.29, 12.95], [-7.13, 5.76, 15.05], [-0.0, 3.29, 15.05], [0.0, 0.0, 16.01], [-7.13, 7.41, 16.01], [1.43, 4.12, 16.97], [-0.0, 1.65, 16.97], [1.43, 4.12, 19.07], [-0.0, 1.65, 19.07], [1.43, 4.12, 21.17], [-0.0, 1.65, 21.17], [0.0, 0.0, 22.13], [-7.13, 7.41, 22.13], [-7.13, 5.76, 23.09], [-0.0, 3.29, 23.09], [-7.13, 5.76, 25.19], [-0.0, 3.29, 25.19], [-7.14, 5.77, 27.28], [-0.01, 3.29, 27.29], [2.84, 4.94, 28.23], [1.41, 2.5, 28.23], [1.42, 4.13, 29.18], [0.02, 1.65, 29.23], [-7.43, 5.72, 30.94], [-1.42, 5.61, 7.25], [-1.43, 4.15, 8.98], [-0.0, 6.56, 8.94], [-0.0, 4.94, 9.93], [-1.43, 2.48, 9.88], [-1.43, 0.84, 10.86], [-2.85, 3.28, 10.84], [-1.43, 0.82, 12.95], [-2.85, 3.29, 12.95], [-1.43, 0.82, 15.05], [-2.85, 3.29, 15.05], [-0.0, 4.94, 16.01], [-1.43, 2.47, 16.01], [-1.43, 4.12, 16.97], [-0.0, 6.59, 16.97], [-1.43, 4.12, 19.07], [-0.0, 6.59, 19.07], [-1.43, 4.12, 21.17], [-0.0, 6.59, 21.17], [-0.0, 4.94, 22.13], [-1.43, 2.47, 22.13], [-1.43, 0.82, 23.09], [-2.85, 3.29, 23.09], [-1.43, 0.82, 25.19], [-2.85, 3.29, 25.19], [-1.43, 0.85, 27.29], [-2.84, 3.3, 27.29], [0.0, 4.96, 28.23], [-1.44, 2.47, 28.25], [-1.43, 4.12, 29.19], [-2.84, 1.65, 29.21], [-0.41, 4.11, 30.97], [-4.26, 6.12, 50.35], [-3.27, 3.47, 49.77], [-0.34, 3.51, 49.9], [-7.39, 5.96, 49.88], [-4.87, 4.22, 50.05], [-1.83, 4.55, 50.0], [-0.42, 1.77, 50.28], [-5.97, 7.05, 50.01], [-1.46, 1.09, 48.68], [-6.07, 8.16, 48.54], [-5.86, 3.67, 48.57], [-1.76, 5.75, 48.54], [0.77, 4.06, 48.54], [-7.56, 4.64, 48.53], [-3.32, 6.77, 48.65], [-3.26, 2.15, 48.49], [-4.33, 6.09, 46.99], [-3.28, 3.23, 46.89], [-0.17, 3.62, 46.93], [-7.47, 5.73, 46.9], [-4.98, 4.11, 46.93], [-1.87, 4.61, 46.93], [-0.5, 1.79, 46.99], [-6.13, 7.12, 46.91], [-1.5, 1.14, 45.34], [-6.15, 8.17, 45.34], [-5.88, 3.62, 45.34], [-1.77, 5.71, 45.34], [0.71, 4.11, 45.34], [-7.58, 4.6, 45.34], [-3.33, 6.74, 45.34], [-3.3, 2.18, 45.34], [-4.35, 6.08, 43.74], [-3.3, 3.23, 43.74], [-0.18, 3.62, 43.74], [-7.48, 5.71, 43.74], [-4.99, 4.11, 43.74], [-1.87, 4.6, 43.74], [-0.48, 1.79, 43.74], [-6.15, 7.12, 43.74], [-1.5, 1.14, 42.13], [-6.15, 8.17, 42.13], [-5.88, 3.62, 42.13], [-1.77, 5.71, 42.13], [0.71, 4.11, 42.13], [-7.58, 4.6, 42.13], [-3.33, 6.74, 42.13], [-3.3, 2.18, 42.13], [-4.35, 6.08, 40.53], [-3.3, 3.23, 40.53], [-0.18, 3.62, 40.53], [-7.48, 5.71, 40.53], [-4.99, 4.11, 40.53], [-1.87, 4.6, 40.53], [-0.48, 1.79, 40.53], [-6.15, 7.12, 40.53], [-1.5, 1.14, 38.92], [-6.15, 8.17, 38.92], [-5.88, 3.62, 38.92], [-1.77, 5.71, 38.92], [0.71, 4.11, 38.92], [-7.58, 4.6, 38.92], [-3.33, 6.74, 38.92], [-3.3, 2.18, 38.92], [-4.34, 6.07, 37.32], [-3.28, 3.22, 37.35], [-0.18, 3.62, 37.33], [-7.49, 5.72, 37.35], [-4.97, 4.1, 37.33], [-1.87, 4.61, 37.32], [-0.5, 1.79, 37.28], [-6.14, 7.1, 37.34], [-1.47, 1.12, 35.64], [-6.14, 8.17, 35.79], [-5.89, 3.64, 35.77], [-1.75, 5.74, 35.77], [0.73, 4.09, 35.73], [-7.59, 4.62, 35.74], [-3.34, 6.75, 35.67], [-3.26, 2.17, 35.76], [-4.34, 6.07, 34.06], [-3.22, 3.24, 34.2], [-0.15, 3.64, 34.13], [-7.49, 5.75, 34.15], [-4.91, 4.1, 34.19], [-1.83, 4.62, 34.16], [-0.49, 1.82, 33.92], [-6.14, 7.1, 34.18], [-1.44, 1.29, 32.19], [-6.1, 8.29, 32.76], [-5.89, 3.56, 32.74], [-1.68, 5.81, 32.71], [0.86, 4.26, 32.63], [-7.48, 4.5, 32.72], [-3.24, 6.72, 32.44], [-3.21, 2.15, 32.68]], "relaxed_positions_A": [[-7.12, 5.61, 7.25], [-7.13, 4.15, 8.98], [-5.71, 6.56, 8.94], [-5.71, 4.94, 9.93], [-4.28, 7.42, 9.88], [-4.28, 5.78, 10.86], [-5.71, 8.22, 10.84], [-4.28, 5.76, 12.95], [-5.71, 8.24, 12.95], [-4.28, 5.76, 15.05], [-5.71, 8.24, 15.05], [-5.71, 4.94, 16.01], [-4.28, 7.41, 16.01], [-4.28, 9.06, 16.97], [-5.71, 6.59, 16.97], [-4.28, 9.06, 19.07], [-5.71, 6.59, 19.07], [-4.28, 9.06, 21.17], [-5.71, 6.59, 21.17], [-5.71, 4.94, 22.13], [-4.28, 7.41, 22.13], [-4.28, 5.76, 23.09], [-5.71, 8.24, 23.09], [-4.28, 5.76, 25.19], [-5.71, 8.24, 25.19], [-4.29, 5.77, 27.28], [-5.74, 8.26, 27.29], [-5.74, 4.94, 28.23], [-4.29, 7.43, 28.22], [-7.14, 4.12, 29.2], [-5.74, 6.59, 29.19], [-4.61, 6.61, 30.91], [-4.27, 5.61, 7.25], [-4.28, 4.15, 8.98], [-2.85, 6.56, 8.94], [-2.85, 4.94, 9.93], [-4.28, 2.48, 9.88], [-1.43, 5.78, 10.86], [-2.85, 8.22, 10.84], [-1.43, 5.76, 12.95], [-5.71, 3.29, 12.95], [-1.43, 5.76, 15.05], [-5.71, 3.29, 15.05], [-2.85, 4.94, 16.01], [-1.43, 7.41, 16.01], [-4.28, 4.12, 16.97], [-2.85, 6.59, 16.97], [-4.28, 4.12, 19.07], [-2.85, 6.59, 19.07], [-4.28, 4.12, 21.17], [-2.85, 6.59, 21.17], [-2.85, 4.94, 22.13], [-1.43, 7.41, 22.13], [-1.43, 5.76, 23.09], [-5.71, 3.29, 23.09], [-1.43, 5.76, 25.19], [-5.71, 3.29, 25.19], [-1.44, 5.78, 27.3], [-5.72, 3.3, 27.29], [-2.87, 4.97, 28.25], [-1.44, 7.41, 28.25], [-4.3, 4.14, 29.2], [-2.88, 6.6, 29.2], [-3.76, 3.31, 30.99], [1.43, 5.61, 7.25], [1.43, 4.15, 8.98], [-0.0, 1.62, 8.94], [-0.0, 0.0, 9.93], [1.43, 2.48, 9.88], [-7.13, 5.78, 10.86], [-0.0, 3.28, 10.84], [-7.13, 5.76, 12.95], [0.0, 3.29, 12.95], [-7.13, 5.76, 15.05], [0.0, 3.29, 15.05], [0.0, 0.0, 16.01], [-7.13, 7.41, 16.01], [1.43, 4.12, 16.97], [0.0, 1.65, 16.97], [1.43, 4.12, 19.07], [0.0, 1.65, 19.07], [1.43, 4.12, 21.17], [0.0, 1.65, 21.17], [0.0, 0.0, 22.13], [-7.13, 7.41, 22.13], [-7.13, 5.76, 23.09], [0.0, 3.29, 23.09], [-7.13, 5.76, 25.19], [0.0, 3.29, 25.19], [-7.16, 5.78, 27.3], [-0.02, 3.3, 27.31], [2.83, 4.94, 28.27], [1.39, 2.5, 28.26], [1.4, 4.13, 29.24], [-0.0, 1.66, 29.29], [-7.34, 5.71, 30.94], [-1.42, 5.61, 7.25], [-1.43, 4.15, 8.98], [-0.0, 6.56, 8.94], [-0.0, 4.94, 9.93], [-1.43, 2.48, 9.88], [-1.43, 0.84, 10.86], [-2.85, 3.28, 10.84], [-1.43, 0.82, 12.95], [-2.85, 3.29, 12.95], [-1.43, 0.82, 15.05], [-2.85, 3.29, 15.05], [0.0, 4.94, 16.01], [-1.43, 2.47, 16.01], [-1.43, 4.12, 16.97], [0.0, 6.59, 16.97], [-1.43, 4.12, 19.07], [0.0, 6.59, 19.07], [-1.43, 4.12, 21.17], [0.0, 6.59, 21.17], [0.0, 4.94, 22.13], [-1.43, 2.47, 22.13], [-1.43, 0.82, 23.09], [-2.85, 3.29, 23.09], [-1.43, 0.82, 25.19], [-2.85, 3.29, 25.19], [-1.44, 0.84, 27.32], [-2.85, 3.29, 27.31], [-0.01, 4.96, 28.25], [-1.45, 2.47, 28.28], [-1.45, 4.13, 29.22], [-2.85, 1.66, 29.27], [-0.36, 4.12, 30.95], [-4.27, 6.11, 50.3], [-3.27, 3.45, 49.72], [-0.34, 3.5, 49.85], [-7.39, 5.95, 49.83], [-4.87, 4.21, 50.0], [-1.83, 4.54, 49.95], [-0.42, 1.75, 50.24], [-5.97, 7.04, 49.96], [-1.46, 1.08, 48.63], [-6.07, 8.15, 48.5], [-5.86, 3.66, 48.52], [-1.77, 5.73, 48.49], [0.77, 4.05, 48.49], [-7.56, 4.63, 48.48], [-3.32, 6.76, 48.61], [-3.26, 2.13, 48.44], [-4.33, 6.07, 46.95], [-3.28, 3.22, 46.85], [-0.17, 3.61, 46.88], [-7.47, 5.72, 46.86], [-4.98, 4.09, 46.88], [-1.87, 4.6, 46.89], [-0.5, 1.78, 46.95], [-6.13, 7.11, 46.87], [-1.5, 1.12, 45.3], [-6.15, 8.15, 45.3], [-5.88, 3.61, 45.3], [-1.77, 5.7, 45.3], [0.71, 4.09, 45.3], [-7.58, 4.59, 45.3], [-3.33, 6.72, 45.3], [-3.3, 2.16, 45.3], [-4.36, 6.07, 43.69], [-3.3, 3.21, 43.69], [-0.18, 3.61, 43.69], [-7.48, 5.7, 43.69], [-5.0, 4.09, 43.69], [-1.87, 4.59, 43.69], [-0.48, 1.78, 43.69], [-6.16, 7.11, 43.69], [-1.5, 1.12, 42.09], [-6.15, 8.15, 42.09], [-5.88, 3.61, 42.09], [-1.77, 5.7, 42.09], [0.71, 4.09, 42.09], [-7.58, 4.59, 42.09], [-3.33, 6.72, 42.09], [-3.3, 2.16, 42.09], [-4.36, 6.07, 40.48], [-3.3, 3.21, 40.48], [-0.18, 3.61, 40.48], [-7.48, 5.7, 40.48], [-5.0, 4.09, 40.48], [-1.87, 4.59, 40.48], [-0.48, 1.78, 40.48], [-6.16, 7.11, 40.48], [-1.5, 1.12, 38.88], [-6.15, 8.15, 38.88], [-5.88, 3.61, 38.88], [-1.77, 5.7, 38.88], [0.71, 4.09, 38.88], [-7.58, 4.59, 38.88], [-3.33, 6.72, 38.88], [-3.3, 2.16, 38.88], [-4.33, 6.05, 37.25], [-3.28, 3.21, 37.29], [-0.19, 3.62, 37.28], [-7.49, 5.71, 37.29], [-4.97, 4.08, 37.29], [-1.88, 4.6, 37.28], [-0.51, 1.79, 37.23], [-6.13, 7.09, 37.3], [-1.45, 1.11, 35.55], [-6.13, 8.15, 35.73], [-5.89, 3.64, 35.71], [-1.75, 5.73, 35.7], [0.74, 4.08, 35.7], [-7.59, 4.62, 35.7], [-3.33, 6.74, 35.63], [-3.24, 2.14, 35.72], [-4.32, 6.06, 33.98], [-3.2, 3.23, 34.16], [-0.12, 3.64, 34.07], [-7.47, 5.73, 34.08], [-4.88, 4.09, 34.17], [-1.81, 4.6, 34.12], [-0.47, 1.82, 33.85], [-6.13, 7.09, 34.14], [-1.42, 1.3, 32.07], [-6.06, 8.26, 32.67], [-5.82, 3.56, 32.66], [-1.64, 5.76, 32.62], [0.91, 4.28, 32.61], [-7.44, 4.45, 32.71], [-3.19, 6.7, 32.41], [-3.19, 2.12, 32.66]], "largest_force_eV_per_A": 0.074}, "notes_on_the_results": {"warnings": ["Alone, the slab of AgCoO₂ has states deep in its gap, as a face that isn't fully reconstructed does. Its bare levels, the dipole and the work may therefore be far from a real surface's, and so may the line-up where the crystals hardly bond.", "The joined cell has rearranged, moving an atom of Ag in AgCoO₂ by 3.4 Å, and another search could end elsewhere.", "Alone, the slab of AgCoO₂ has rearranged, moving an atom of Ag by 1.6 Å. Its bare levels are that slab's, and the work is measured against it."]}, "run_times": ["structure search with the learned potential PET-MAD and D3 (224 atoms): 660 s on 16 vCPUs (AMD EPYC).", "r²SCAN+rVV10 potentials and edges of a bulk crystal in our DFT code, 2 runs (8 atoms): 4 s each on 16 vCPUs (AMD EPYC).", "HSE06 band edges of a bulk crystal in our DFT code, 2 runs (8 atoms): 8 to 9 s each on 16 vCPUs (AMD EPYC).", "r²SCAN+rVV10 relaxation of a slab in our DFT code, 3 runs (96 to 224 atoms): 95 to 1,157 s each on 16 vCPUs (Intel Xeon).", "r²SCAN+rVV10 single point of a slab in our DFT code, 3 runs (96 to 224 atoms): 25 to 790 s each on 16 vCPUs (AMD EPYC, Intel Xeon)."]}